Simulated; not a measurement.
{"material": "P-4m2 CdZnTe₂(100) [zincblende (110)] on I-42m Zr₃GeO₈(101)", "family": "junctions of semiconductors and insulators", "design": {"substrate": "Zr3GeO8", "film": "CdZnTe2", "fit": 1}, "method": "One abrupt interface between two stoichiometric slabs in vacuum, at 0 K, with the film strained to the substrate. Indices are on the axes of each space group's standard setting. Each crystal was relaxed beforehand in r²SCAN+rVV10 in VASP. The learned potential PET-MAD ranked its faces and endings, and with D3 chose the arrangement, and but for magnetic metals and some other magnets set the film's thinning and inner displacements and each slab's far face, which DFT holds as they are. r²SCAN+rVV10 in our DFT code (PAW, 480 eV, dipole correction) relaxed up to 6 Å on each side of the interface, and the same atoms of each slab alone, for up to three pairs of endings. The values are those of the pair with the highest work of separation less the cost of its two cuts, which is the potential's less what the bare slabs gain in DFT. Band edges are those of the unstrained bulk crystals in HSE06, plus any spin–orbit shift from r²SCAN in VASP, lined up by the atoms' potentials in each slab's middle, and followed to the interface along any field there.", "check_against_measurements": {"summary": "The valence offsets were compared with published measurements on 103 pairs, whatever face was measured, and the conduction offsets on 40, many of them derived from measured gaps. They were 0.91 and 0.93 eV off (root mean square). Half of the valence offsets were within 0.38 eV, but 19 missed by over 1 eV, and the worst by 3.9 eV. Sorted afterwards, those with a face that is said to be made neutral by a partly filled plane, or with a warning of a field, did no better than predicting no change, and those with a gap of over 6 eV were about 1.2 eV off. The work and the dipole are unchecked. About a fifth of the library was added after this comparison: most of its magnets, ordered alloys and semimetals, every crystal of over 24 atoms, and those with Pr, Nd or a noble gas.", "properties": {"valence offset": {"bar": "missed, with a mean error in a change of 0.92 eV, against a bar of 0.35 and 1.76 for predicting no change", "least_change_taken_as_resolved": "0.95 eV"}, "conduction offset": {"bar": "missed, with a mean error in a change of 0.70 eV, against a bar of 0.35 and 1.42 for predicting no change", "least_change_taken_as_resolved": "0.95 eV"}}}, "known_limit": "Our DFT code often warns that a k-mesh, which is shifted off Γ, lacks the crystal's symmetry. For 107 bulk crystals with that warning, the HSE06 gaps were within 0.1 eV of VASP's. Its effect on the slabs is untested.", "warnings": ["Under this face, CdZnTe₂'s ordered cell has planes with unlike shares of Cd and Zn, where a random alloy's are alike. So its bare levels and the values belong to this ordering and ending, and needn't be the alloy's.", "CdZnTe₂ is a small ordered cell, which stands for a crystal whose mixed atoms are usually disordered. Its gap and band edges may differ from a random one's by a few tenths of an eV.", "Nothing tests how far the two crystals would react in time, or whether this interface could be grown. Other faces, endings or oxygen contents can give very different values."], "caution": "Some of these results are doubtful; see the notes after them.", "substrate": {"formula": "Zr3GeO8", "space_group": "I-42m", "lattice_lengths_A": [5.009, 5.009, 10.454], "face": "(101)", "cells_in_the_ending": 1, "outer_planes_before_relaxing": "O, ZrO at 0.6 Å, ZrO at 1.5 Å, O at 1.8 Å (the cut goes through a plane of O₂, and leaves it partly filled, with O)", "on_the_relaxed_bare_face": "each element's outermost atom lies at a depth of 0.0 Å for O, 0.7 Å for Zr and 3.9 Å for Ge", "hse06_gap_eV": 5.72, "r2scan_rvv10_gap_without_spin_orbit_coupling_eV": 4.58, "spin_orbit_coupling_included": true, "bare_ionisation_energy_eV": 7.4, "bare_electron_affinity_eV": 1.69}, "film": {"formula": "CdZnTe2", "space_group": "P-4m2", "lattice_lengths_A": [4.431, 4.431, 6.381], "face": "(100)", "cells_in_the_ending": 1, "outer_planes_before_relaxing": "ZnTe, CdTe at 2.2 Å", "on_the_relaxed_bare_face": "each element's outermost atom lies at a depth of 0.0 Å for Te, 0.8 Å for Zn and 2.3 Å for Cd", "note": "The lattice lengths are the unstrained crystal's, and the bare levels the strained film's.", "hse06_gap_eV": 1.53, "r2scan_rvv10_gap_without_spin_orbit_coupling_eV": 1.36, "spin_orbit_coupling_included": true, "bare_ionisation_energy_eV": 5.45, "bare_electron_affinity_eV": 3.92}, "fit": "3 cells of CdZnTe₂(100) on 3 of Zr₃GeO₈(101), with [001] along [11-1], in 87.1 Å² and 204 atoms; the film is strained by +4.1% and −1.4% in the plane and −0.5% along its normal", "values": {"valence_offset_eV": 3.13, "conduction_offset_eV": -1.05, "work_of_separation_J_per_m2": 0.86, "shortest_distance_across_A": 1.95, "interface_dipole_eV": 1.18, "alignment": "straddling (type I), with the lower conduction edge in CdZnTe₂ and the higher valence edge in CdZnTe₂"}, "standard_errors": {"work_of_separation_J_per_m2": 0.1, "interface_dipole_eV": 0.02, "shortest_distance_across_A": 0.01}, "definitions": {"valence_offset_eV": "The film's valence edge less the substrate's.", "conduction_offset_eV": "The film's conduction edge less the substrate's.", "work_of_separation_J_per_m2": "The energy to part the interface into two relaxed slabs, with the film still strained.", "shortest_distance_across_A": "The shortest distance between an atom of the substrate and one of the film.", "interface_dipole_eV": "How far joining raises the film's levels against the substrate's, from where a common vacuum level puts them.", "standard_errors": "Rough allowances for tied endings, a field in a slab, charge in r²SCAN's bands or a semimetal's gap on the k-mesh. They aren't statistical, and leave out the method's own error."}, "search": ["the learned potential PET-MAD, with D3's dispersion, relaxed 96 placings of 6 pairs of endings, and has a work of separation of 0.94 J/m² for this one", "Zr₃GeO₈ ends, before relaxing and in one cell of its face, in O, ZrO at 0.6 Å, ZrO at 1.5 Å, O at 1.8 Å (the cut goes through a plane of O₂, and leaves it partly filled, with O)", "CdZnTe₂ ends, before relaxing and in one cell of its face, in ZnTe, CdTe at 2.2 Å", "CdZnTe₂'s indices are on its ordered cell's axes, and its (100) is the (110) face of its parent zincblende"], "other_endings": ["in the same DFT with Zr₃GeO₈ ending in ZrO, O at 0.3 Å, ZrO at 1.2 Å, O₂ at 1.8 Å, which ranks 0.02 J/m² behind: valence offset +3.13 eV, conduction offset −1.06 eV, dipole +1.13 eV and work of separation 0.67 J/m², with a bare ionisation energy of 7.44 eV for Zr₃GeO₈ and Zn–O nearest across (its joined cell's furthest atom, of Zn, moved 1.61 Å; less sure, for a rearranged joined cell)", "in the same DFT with CdZnTe₂ ending in CdTe, ZnTe at 2.2 Å, which ranks 0.03 J/m² behind: valence offset +2.83 eV, conduction offset −1.35 eV, dipole +0.74 eV and work of separation 0.83 J/m², with a bare ionisation energy of 5.31 eV for CdZnTe₂ and Cd–O nearest across (its joined cell's furthest atom, of O, moved 0.83 Å)", "another pair of endings ties with the first, in this ranking or in the potential's alone, so its values could have come first"], "bonding": "shortest distance across 1.95 Å (Zn–O, the film's atom first); contacts within 1.17 times their covalent radii and 0.7 Å of both atoms' shortest: Zn–O 4.6 per nm² at 1.95–2.04 Å, Te–Zr 3.4 per nm² at 2.88–3.12 Å", "structure": {"cell_A": [[-2.504, 5.796, 0.0], [-12.522, -5.796, 0.0], [0.0, 0.0, 53.76]], "symbols": "O Ge O O Zr O O Zr O O Zr O O Ge O O Zr O O Zr O O Zr O O Ge O O Zr O O Zr O O Zr O O Ge O O Zr O O Zr O O Zr O O Ge O O Zr O O Zr O O Zr O O Ge O O Zr O O Zr O O Zr O O Ge O O Zr O O Zr O O Zr O O Ge O O Zr O O Zr O O Zr O O Ge O O Zr O O Zr O O Zr O O Ge O O Zr O O Zr O O Zr O O Ge O O Zr O O Zr O O Zr O O Ge O O Zr O O Zr O O Zr O Cd Te Zn Te Cd Te Zn Te Cd Te Zn Te Cd Te Zn Te Cd Te Zn Te Cd Te Zn Te Cd Te Zn Te Cd Te Zn Te Cd Te Zn Te Cd Te Zn Te Cd Te Zn Te Cd Te Zn Te Cd Te Zn Te Cd Te Zn Te Cd Te Zn Te", "substrate_atoms": 144, "positions_from_the_learned_potential_A": [[-8.96, 2.66, 7.09], [-5.45, -2.1, 8.03], [-0.92, -0.42, 8.21], [-8.43, 0.33, 8.3], [-4.92, 1.47, 8.63], [-6.35, 3.43, 8.65], [-3.89, 3.19, 9.6], [-2.52, -0.63, 9.76], [-6.5, 1.21, 10.06], [-8.97, 0.8, 10.73], [-7.46, 2.69, 11.03], [-5.96, 4.0, 11.38], [-3.56, 4.85, 11.58], [-5.02, 0.37, 12.09], [-6.08, 1.69, 12.66], [-8.5, 2.54, 12.75], [-5.01, 3.82, 13.23], [-8.95, 0.0, 13.47], [-1.52, -0.46, 14.19], [-7.51, 1.47, 14.36], [-6.53, 3.39, 14.53], [-3.94, 2.93, 15.25], [-5.01, -0.89, 15.49], [-8.5, 0.39, 15.97], [-6.08, 1.24, 16.06], [-5.01, 2.55, 16.62], [-6.08, 3.86, 17.18], [-3.49, 4.7, 17.27], [-7.51, 0.19, 17.75], [-8.95, 2.17, 17.99], [-6.53, 1.71, 18.7], [-5.01, -2.16, 18.88], [-4.02, -0.24, 19.05], [-3.95, 5.11, 19.76], [-4.95, 1.31, 19.98], [-8.48, 2.56, 20.5], [-6.09, 3.42, 20.64], [-2.57, -0.99, 21.09], [-8.69, 0.2, 21.62], [-6.13, 1.04, 21.67], [-7.45, 2.48, 22.31], [-4.02, 4.31, 22.46], [-4.11, -1.67, 23.35], [-10.15, 0.08, 23.28], [-8.92, 1.83, 23.57], [-6.31, 1.72, 24.08], [-5.02, 3.41, 24.28], [-1.48, -0.65, 24.85], [-3.95, 2.66, 7.09], [-2.95, 3.69, 8.03], [-10.94, -0.42, 8.21], [-3.42, 0.33, 8.3], [-12.43, -4.33, 8.63], [-13.86, -2.37, 8.65], [-11.41, -2.61, 9.6], [-12.54, -0.63, 9.76], [-1.49, 1.21, 10.06], [-3.96, 0.8, 10.73], [-2.45, 2.69, 11.03], [-13.47, -1.79, 11.38], [-11.07, -0.94, 11.58], [-12.54, -5.42, 12.09], [-1.07, 1.69, 12.66], [-3.49, 2.54, 12.75], [-12.52, -1.97, 13.23], [-3.94, 0.0, 13.47], [-11.54, -0.46, 14.19], [-2.5, 1.47, 14.36], [-1.52, 3.39, 14.53], [-11.45, -2.86, 15.25], [-2.5, 4.91, 15.49], [-3.49, 0.39, 15.97], [-1.07, 1.24, 16.06], [-12.52, -3.25, 16.62], [-13.59, -1.94, 17.18], [-11.0, -1.09, 17.27], [-2.5, 0.19, 17.75], [-3.94, 2.17, 17.99], [-1.52, 1.71, 18.7], [-2.5, 3.63, 18.88], [-14.04, -0.24, 19.05], [-11.48, -0.69, 19.74], [-12.5, -4.5, 19.98], [-3.46, 2.57, 20.5], [-13.64, -2.31, 20.66], [-12.6, -0.94, 21.07], [-3.74, 0.22, 21.63], [-1.13, 1.11, 21.74], [-2.45, 2.61, 22.36], [-11.57, -1.46, 22.47], [-14.13, -1.52, 23.34], [-5.24, 0.18, 23.32], [-3.87, 1.87, 23.65], [-1.28, 1.94, 24.17], [-12.51, -2.21, 24.3], [-11.02, -0.91, 24.94], [-11.46, -3.13, 7.09], [-10.46, -2.1, 8.03], [-5.93, -0.42, 8.21], [-13.44, 0.33, 8.3], [-9.93, 1.47, 8.63], [-8.85, -2.37, 8.65], [-6.4, -2.61, 9.6], [-7.53, -0.63, 9.76], [-11.5, 1.21, 10.06], [-11.47, -5.0, 10.73], [-9.96, -3.1, 11.03], [-8.46, -1.79, 11.38], [-6.06, -0.94, 11.58], [-10.03, 0.37, 12.09], [-11.09, 1.69, 12.66], [-11.0, -3.26, 12.75], [-7.51, -1.97, 13.23], [-13.96, 0.0, 13.47], [-6.53, -0.46, 14.19], [-10.02, -4.33, 14.36], [-9.03, -2.4, 14.53], [-6.44, -2.86, 15.25], [-10.02, -0.89, 15.49], [-13.51, 0.39, 15.97], [-11.09, 1.24, 16.06], [-7.51, -3.25, 16.62], [-8.58, -1.94, 17.18], [-5.99, -1.09, 17.27], [-12.52, 0.19, 17.75], [-11.45, -3.63, 17.99], [-9.03, -4.09, 18.7], [-10.02, -2.16, 18.88], [-9.03, -0.24, 19.05], [-6.47, -0.73, 19.73], [-9.97, 1.3, 19.97], [-11.02, -3.19, 20.49], [-8.61, -2.39, 20.62], [-7.56, -1.05, 21.08], [-13.67, 0.36, 21.64], [-11.1, 1.05, 21.69], [-10.01, -3.4, 22.29], [-6.53, -1.49, 22.49], [-9.07, -1.78, 23.33], [-0.28, 0.3, 23.41], [-11.41, -3.85, 23.71], [-11.36, 1.6, 24.14], [-7.48, -2.47, 24.32], [-6.23, -0.99, 25.01], [-13.0, -2.22, 45.98], [-1.99, 1.35, 46.67], [-1.48, 0.18, 44.38], [-13.84, -0.15, 44.35], [-13.18, -1.79, 42.14], [-2.06, 1.53, 42.14], [-1.48, 0.16, 39.94], [-13.84, -0.16, 39.94], [-13.18, -1.79, 37.73], [-2.06, 1.53, 37.73], [-1.48, 0.16, 35.53], [-13.84, -0.16, 35.53], [-13.18, -1.79, 33.33], [-2.06, 1.53, 33.33], [-1.46, 0.16, 31.09], [-13.85, -0.12, 31.16], [-13.05, -1.87, 29.12], [-1.97, 1.45, 28.8], [-1.41, -0.21, 26.75], [-13.76, -0.61, 26.67], [-4.65, 1.64, 45.98], [-6.16, -0.58, 46.67], [-5.65, -1.75, 44.38], [-5.49, 3.72, 44.35], [-4.84, 2.07, 42.14], [-6.24, -0.4, 42.14], [-5.66, -1.77, 39.94], [-5.49, 3.7, 39.94], [-4.84, 2.07, 37.73], [-6.24, -0.4, 37.73], [-5.66, -1.77, 35.53], [-5.49, 3.7, 35.53], [-4.84, 2.07, 33.33], [-6.24, -0.4, 33.33], [-5.67, -1.82, 31.13], [-5.49, 3.72, 31.17], [-4.7, 1.91, 29.16], [-6.34, -0.33, 29.04], [-5.67, -1.46, 26.79], [-5.67, 3.6, 27.11], [-8.83, -0.29, 45.98], [-10.33, -2.51, 46.67], [-9.82, -3.68, 44.38], [-9.66, 1.78, 44.35], [-9.01, 0.14, 42.14], [-10.41, -2.34, 42.14], [-9.83, -3.7, 39.94], [-9.67, 1.77, 39.94], [-9.01, 0.14, 37.73], [-10.41, -2.34, 37.73], [-9.83, -3.7, 35.53], [-9.67, 1.77, 35.53], [-9.01, 0.14, 33.33], [-10.41, -2.34, 33.33], [-9.84, -3.61, 31.06], [-9.68, 1.77, 31.17], [-9.16, 0.05, 28.98], [-10.39, -2.44, 28.81], [-11.68, 0.72, 25.9], [-9.85, 2.13, 27.09]], "relaxed_positions_A": [[-8.96, 2.66, 7.09], [-5.45, -2.1, 8.03], [-0.92, -0.42, 8.21], [-8.43, 0.33, 8.3], [-4.92, 1.47, 8.63], [-6.35, 3.43, 8.65], [-3.89, 3.19, 9.6], [-2.52, -0.63, 9.76], [-6.5, 1.21, 10.06], [-8.97, 0.8, 10.73], [-7.46, 2.69, 11.03], [-5.96, 4.0, 11.38], [-3.56, 4.85, 11.58], [-5.02, 0.37, 12.09], [-6.08, 1.69, 12.66], [-8.5, 2.54, 12.75], [-5.01, 3.82, 13.23], [-8.95, 0.0, 13.47], [-1.52, -0.46, 14.19], [-7.51, 1.47, 14.36], [-6.53, 3.39, 14.53], [-3.94, 2.93, 15.25], [-5.01, -0.89, 15.49], [-8.5, 0.39, 15.97], [-6.08, 1.24, 16.06], [-5.01, 2.55, 16.62], [-6.08, 3.86, 17.18], [-3.49, 4.7, 17.27], [-7.51, 0.19, 17.75], [-8.95, 2.17, 17.99], [-6.53, 1.71, 18.7], [-5.01, -2.16, 18.88], [-4.02, -0.24, 19.05], [-3.97, 5.1, 19.74], [-4.96, 1.31, 20.0], [-8.48, 2.56, 20.49], [-6.08, 3.43, 20.63], [-2.57, -0.98, 21.09], [-8.72, 0.19, 21.59], [-6.15, 1.03, 21.66], [-7.44, 2.51, 22.3], [-4.02, 4.3, 22.44], [-4.11, -1.65, 23.35], [-10.17, 0.11, 23.28], [-8.94, 1.87, 23.5], [-6.34, 1.74, 24.05], [-5.04, 3.42, 24.3], [-1.5, -0.63, 24.83], [-3.95, 2.66, 7.09], [-2.95, 3.69, 8.03], [-10.94, -0.42, 8.21], [-3.42, 0.33, 8.3], [-12.43, -4.33, 8.63], [-13.86, -2.37, 8.65], [-11.41, -2.61, 9.6], [-12.54, -0.63, 9.76], [-1.49, 1.21, 10.06], [-3.96, 0.8, 10.73], [-2.45, 2.69, 11.03], [-13.47, -1.79, 11.38], [-11.07, -0.94, 11.58], [-12.54, -5.42, 12.09], [-1.07, 1.69, 12.66], [-3.49, 2.54, 12.75], [-12.52, -1.97, 13.23], [-3.94, 0.0, 13.47], [-11.54, -0.46, 14.19], [-2.5, 1.47, 14.36], [-1.52, 3.39, 14.53], [-11.45, -2.86, 15.25], [-2.5, 4.91, 15.49], [-3.49, 0.39, 15.97], [-1.07, 1.24, 16.06], [-12.52, -3.25, 16.62], [-13.59, -1.94, 17.18], [-11.0, -1.09, 17.27], [-2.5, 0.19, 17.75], [-3.94, 2.17, 17.99], [-1.52, 1.71, 18.7], [-2.5, 3.63, 18.88], [-14.04, -0.24, 19.05], [-11.49, -0.7, 19.72], [-12.5, -4.49, 20.0], [-3.46, 2.56, 20.49], [-13.64, -2.31, 20.66], [-12.6, -0.94, 21.08], [-3.75, 0.23, 21.62], [-1.16, 1.09, 21.72], [-2.45, 2.6, 22.37], [-11.57, -1.47, 22.46], [-14.13, -1.51, 23.34], [-5.25, 0.19, 23.33], [-3.89, 1.87, 23.66], [-1.3, 1.95, 24.14], [-12.53, -2.2, 24.33], [-11.06, -0.88, 24.91], [-11.46, -3.13, 7.09], [-10.46, -2.1, 8.03], [-5.93, -0.42, 8.21], [-13.44, 0.33, 8.3], [-9.93, 1.47, 8.63], [-8.85, -2.37, 8.65], [-6.4, -2.61, 9.6], [-7.53, -0.63, 9.76], [-11.5, 1.21, 10.06], [-11.47, -5.0, 10.73], [-9.96, -3.1, 11.03], [-8.46, -1.79, 11.38], [-6.06, -0.94, 11.58], [-10.03, 0.37, 12.09], [-11.09, 1.69, 12.66], [-11.0, -3.26, 12.75], [-7.51, -1.97, 13.23], [-13.96, 0.0, 13.47], [-6.53, -0.46, 14.19], [-10.02, -4.33, 14.36], [-9.03, -2.4, 14.53], [-6.44, -2.86, 15.25], [-10.02, -0.89, 15.49], [-13.51, 0.39, 15.97], [-11.09, 1.24, 16.06], [-7.51, -3.25, 16.62], [-8.58, -1.94, 17.18], [-5.99, -1.09, 17.27], [-12.52, 0.19, 17.75], [-11.45, -3.63, 17.99], [-9.03, -4.09, 18.7], [-10.02, -2.16, 18.88], [-9.03, -0.24, 19.05], [-6.48, -0.74, 19.72], [-9.98, 1.3, 19.99], [-11.01, -3.2, 20.49], [-8.6, -2.4, 20.61], [-7.57, -1.04, 21.07], [-13.69, 0.35, 21.64], [-11.14, 1.04, 21.68], [-10.02, -3.38, 22.32], [-6.53, -1.47, 22.47], [-9.08, -1.74, 23.34], [-0.3, 0.3, 23.42], [-11.42, -3.84, 23.72], [-11.37, 1.64, 24.12], [-7.47, -2.44, 24.32], [-6.22, -0.97, 25.0], [-13.01, -2.22, 46.0], [-1.99, 1.35, 46.68], [-1.48, 0.19, 44.4], [-13.84, -0.15, 44.36], [-13.19, -1.79, 42.16], [-2.07, 1.53, 42.16], [-1.49, 0.16, 39.95], [-13.85, -0.16, 39.95], [-13.19, -1.79, 37.75], [-2.07, 1.53, 37.75], [-1.49, 0.16, 35.55], [-13.85, -0.16, 35.55], [-13.19, -1.79, 33.34], [-2.07, 1.53, 33.34], [-1.45, 0.19, 31.1], [-13.84, -0.13, 31.15], [-13.02, -1.85, 29.11], [-1.97, 1.48, 28.8], [-1.45, -0.22, 26.76], [-13.79, -0.55, 26.66], [-4.66, 1.64, 46.0], [-6.17, -0.58, 46.68], [-5.66, -1.75, 44.4], [-5.5, 3.72, 44.36], [-4.84, 2.07, 42.16], [-6.25, -0.4, 42.16], [-5.66, -1.77, 39.95], [-5.5, 3.7, 39.95], [-4.84, 2.07, 37.75], [-6.25, -0.4, 37.75], [-5.66, -1.77, 35.55], [-5.5, 3.7, 35.55], [-4.84, 2.07, 33.34], [-6.25, -0.4, 33.34], [-5.65, -1.82, 31.15], [-5.48, 3.74, 31.18], [-4.7, 1.93, 29.2], [-6.34, -0.32, 29.07], [-5.74, -1.46, 26.83], [-5.7, 3.59, 27.1], [-8.84, -0.29, 46.0], [-10.34, -2.51, 46.68], [-9.83, -3.68, 44.4], [-9.67, 1.79, 44.36], [-9.02, 0.14, 42.16], [-10.42, -2.34, 42.16], [-9.84, -3.7, 39.95], [-9.68, 1.77, 39.95], [-9.02, 0.14, 37.75], [-10.42, -2.34, 37.75], [-9.84, -3.7, 35.55], [-9.68, 1.77, 35.55], [-9.02, 0.14, 33.34], [-10.42, -2.34, 33.34], [-9.86, -3.6, 31.07], [-9.7, 1.79, 31.19], [-9.17, 0.01, 29.1], [-10.36, -2.47, 28.77], [-11.69, 0.78, 25.91], [-9.6, 1.94, 26.96]], "largest_force_eV_per_A": 0.019}, "notes_on_the_results": {"warnings": ["Zr₃GeO₈'s bare levels, and so the dipole, are those of its partly filled plane, and may be far from a real surface's. So may the line-up, where the crystals hardly bond.", "The joined cell has rearranged, moving an atom of Zn in CdZnTe₂ by 1.7 Å, and another search could end elsewhere."]}, "run_times": ["structure search with the learned potential PET-MAD and D3 (204 atoms): 1,182 s on 16 vCPUs (AMD EPYC).", "r²SCAN+rVV10 potentials and edges of a bulk crystal in our DFT code, 2 runs (4 to 12 atoms): 5 to 9 s each on 16 vCPUs (AMD EPYC, Intel Xeon).", "HSE06 band edges of a bulk crystal in our DFT code, 2 runs (4 to 12 atoms): 8 to 13 s each on 16 vCPUs (AMD EPYC).", "r²SCAN+rVV10 relaxation of a slab in our DFT code, 7 runs (60 to 204 atoms): 50 to 2,245 s each on 16 vCPUs (AMD EPYC, Intel Xeon).", "r²SCAN+rVV10 single point of a slab in our DFT code, 7 runs (60 to 204 atoms): 48 to 397 s each on 16 vCPUs (AMD EPYC)."]}